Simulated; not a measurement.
{"series": "Pd clusters on graphene", "what_changes": "the number of atoms", "about": "These values are gathered from the members' own records, and the series may have further members that aren't given here. A pair of members is compared in the methods that have both. The methods disagree on it if two put it in opposite orders, each by more than any stated margin, and it's otherwise too close to tell if one is within that margin. Signs are counted likewise. A percentage is null where the mean size is within the margin. Agreement between methods doesn't show that they're right.", "quantities": [{"quantity": "binding of the last atom, against a lone adatom, in eV", "methods_and_checks": ["Slab DFT in our DFT code, on the lowest flat and heaped clusters that a search with learned potentials and DFT found. Each semilocal method relaxed those, and any hybrid's or VASP's values are single points. A positive binding is a gain. One that breaks or much stretches a bond of the slab counts as reacted, and is used only where no other was found, or where most clusters react. A cluster is heaped if an atom sits on top of others, or stands over 1.2 Å above one and clearly further from the slab, so an upright one counts. Any other is called flat, and can be tilted, puckered or even three-dimensional. Either may be a saddle. This method missed our own marks against measurements. In r²SCAN+rVV10, dimers' binding on metals had a median error of 47% (0.09 eV; always guessing the measured median gives 34%), too strong in 6 of 14, with the right sign in 10 of 11 changes over 0.1 eV. Lone atoms' binding, nearly all on metals, had a median error of 26% (0.53 eV; always guessing the measured median gives 15%), too strong in 21 of 26, with the right sign in 48 of 62 changes over 0.1 eV. Whether the flat cluster of six is the lower gave the observed wetting in 50 of 59 pairs, and wrongly said 'wets' in 9 and 'does not wet' in 0, while guessing that metals alone are wetted gets 50. No nitride, silica or passivated face was among these. The search can miss a form's lowest cluster, and the slab, its mesh or a sheet's cell can be too small. A search of twice the effort from another seed, on 25 random pairs whose surface mostly stays intact, ended over 0.1 eV lower for 8 of 129 structures and as much higher for 1 (by at most 1.2 eV, or 11% of that one's binding against free atoms). It found 6 forms that the first hadn't, and missed 3. With a denser mesh (and a metal one layer thicker) or a wider sheet, the binding per atom of 12 clusters of four against free atoms moved by at most 0.09 eV (2%). Heaped less flat moved by at most 0.11 eV (10% of its mean size), but for one case whose new search missed the lowest heap, by 2.0 eV."], "members": [{"member": "2 atoms", "note": "Its own record lists doubts.", "r²SCAN+rVV10": 0.6, "PBEsol": 0.65, "rev-vdW-DF2": 0.55}, {"member": "3 atoms", "note": "Its own record lists doubts.", "r²SCAN+rVV10": 0.87, "PBEsol": 0.93, "rev-vdW-DF2": 0.8}, {"member": "4 atoms", "note": "Its own record lists doubts.", "r²SCAN+rVV10": 1.72, "PBEsol": 1.64, "rev-vdW-DF2": 1.59}, {"member": "5 atoms", "note": "Its own record lists doubts.", "r²SCAN+rVV10": 1.44, "PBEsol": 1.5, "rev-vdW-DF2": 1.35}, {"member": "6 atoms", "note": "Its own record lists doubts.", "r²SCAN+rVV10": 1.64, "PBEsol": 1.69, "rev-vdW-DF2": 1.56}], "agreement": {"margin": 0.05, "all methods": {"on_each_member's_sign": {"agree": 5, "disagree": 0}, "on_each_pair's_order": {"agree": 9, "disagree": 0, "too_close_to_tell": 1}}, "PBEsol against r²SCAN+rVV10": {"on_each_member's_sign": {"agree": 5, "disagree": 0}, "on_each_pair's_order": {"agree": 9, "disagree": 0, "too_close_to_tell": 1}, "mean_difference": 0.028, "mean_absolute_difference_as_percent_of_the_mean_size": 4.8, "mean_absolute_difference_in_changes_between_members_as_percent_of_their_mean_size": 9.6}, "rev-vdW-DF2 against r²SCAN+rVV10": {"on_each_member's_sign": {"agree": 5, "disagree": 0}, "on_each_pair's_order": {"agree": 9, "disagree": 0, "too_close_to_tell": 1}, "mean_difference": -0.084, "mean_absolute_difference_as_percent_of_the_mean_size": 6.7, "mean_absolute_difference_in_changes_between_members_as_percent_of_their_mean_size": 6.0}}}, {"quantity": "energy per atom over the bulk metal, in eV", "methods_and_checks": ["Slab DFT in our DFT code, on the lowest flat and heaped clusters that a search with learned potentials and DFT found. Each semilocal method relaxed those, and any hybrid's or VASP's values are single points. A positive binding is a gain. One that breaks or much stretches a bond of the slab counts as reacted, and is used only where no other was found, or where most clusters react. A cluster is heaped if an atom sits on top of others, or stands over 1.2 Å above one and clearly further from the slab, so an upright one counts. Any other is called flat, and can be tilted, puckered or even three-dimensional. Either may be a saddle. This method missed our own marks against measurements. In r²SCAN+rVV10, dimers' binding on metals had a median error of 47% (0.09 eV; always guessing the measured median gives 34%), too strong in 6 of 14, with the right sign in 10 of 11 changes over 0.1 eV. Lone atoms' binding, nearly all on metals, had a median error of 26% (0.53 eV; always guessing the measured median gives 15%), too strong in 21 of 26, with the right sign in 48 of 62 changes over 0.1 eV. Whether the flat cluster of six is the lower gave the observed wetting in 50 of 59 pairs, and wrongly said 'wets' in 9 and 'does not wet' in 0, while guessing that metals alone are wetted gets 50. No nitride, silica or passivated face was among these. The search can miss a form's lowest cluster, and the slab, its mesh or a sheet's cell can be too small. A search of twice the effort from another seed, on 25 random pairs whose surface mostly stays intact, ended over 0.1 eV lower for 8 of 129 structures and as much higher for 1 (by at most 1.2 eV, or 11% of that one's binding against free atoms). It found 6 forms that the first hadn't, and missed 3. With a denser mesh (and a metal one layer thicker) or a wider sheet, the binding per atom of 12 clusters of four against free atoms moved by at most 0.09 eV (2%). Heaped less flat moved by at most 0.11 eV (10% of its mean size), but for one case whose new search missed the lowest heap, by 2.0 eV."], "members": [{"member": "2 atoms", "note": "Its own record lists doubts.", "r²SCAN+rVV10": 2.62, "PBEsol": 2.58, "rev-vdW-DF2": 2.43}, {"member": "3 atoms", "note": "Its own record lists doubts.", "r²SCAN+rVV10": 2.44, "PBEsol": 2.38, "rev-vdW-DF2": 2.25}, {"member": "4 atoms", "note": "Its own record lists doubts.", "r²SCAN+rVV10": 2.13, "PBEsol": 2.1, "rev-vdW-DF2": 1.97}, {"member": "5 atoms", "note": "Its own record lists doubts.", "r²SCAN+rVV10": 2.0, "PBEsol": 1.97, "rev-vdW-DF2": 1.85}, {"member": "6 atoms", "note": "Its own record lists doubts.", "r²SCAN+rVV10": 1.88, "PBEsol": 1.84, "rev-vdW-DF2": 1.73}], "agreement": {"margin": 0.04, "all methods": {"on_each_member's_sign": {"agree": 5, "disagree": 0}, "on_each_pair's_order": {"agree": 10, "disagree": 0}}, "PBEsol against r²SCAN+rVV10": {"on_each_member's_sign": {"agree": 5, "disagree": 0}, "on_each_pair's_order": {"agree": 10, "disagree": 0}, "mean_difference": -0.04, "mean_absolute_difference_as_percent_of_the_mean_size": 1.8, "mean_absolute_difference_in_changes_between_members_as_percent_of_their_mean_size": 3.6}, "rev-vdW-DF2 against r²SCAN+rVV10": {"on_each_member's_sign": {"agree": 5, "disagree": 0}, "on_each_pair's_order": {"agree": 10, "disagree": 0}, "mean_difference": -0.168, "mean_absolute_difference_as_percent_of_the_mean_size": 7.6, "mean_absolute_difference_in_changes_between_members_as_percent_of_their_mean_size": 6.3}}}, {"quantity": "heaped less flat, for the whole cluster (positive if flat is lower), in eV", "methods_and_checks": ["Slab DFT in our DFT code, on the lowest flat and heaped clusters that a search with learned potentials and DFT found. Each semilocal method relaxed those, and any hybrid's or VASP's values are single points. A positive binding is a gain. One that breaks or much stretches a bond of the slab counts as reacted, and is used only where no other was found, or where most clusters react. A cluster is heaped if an atom sits on top of others, or stands over 1.2 Å above one and clearly further from the slab, so an upright one counts. Any other is called flat, and can be tilted, puckered or even three-dimensional. Either may be a saddle. This method missed our own marks against measurements. In r²SCAN+rVV10, dimers' binding on metals had a median error of 47% (0.09 eV; always guessing the measured median gives 34%), too strong in 6 of 14, with the right sign in 10 of 11 changes over 0.1 eV. Lone atoms' binding, nearly all on metals, had a median error of 26% (0.53 eV; always guessing the measured median gives 15%), too strong in 21 of 26, with the right sign in 48 of 62 changes over 0.1 eV. Whether the flat cluster of six is the lower gave the observed wetting in 50 of 59 pairs, and wrongly said 'wets' in 9 and 'does not wet' in 0, while guessing that metals alone are wetted gets 50. No nitride, silica or passivated face was among these. The search can miss a form's lowest cluster, and the slab, its mesh or a sheet's cell can be too small. A search of twice the effort from another seed, on 25 random pairs whose surface mostly stays intact, ended over 0.1 eV lower for 8 of 129 structures and as much higher for 1 (by at most 1.2 eV, or 11% of that one's binding against free atoms). It found 6 forms that the first hadn't, and missed 3. With a denser mesh (and a metal one layer thicker) or a wider sheet, the binding per atom of 12 clusters of four against free atoms moved by at most 0.09 eV (2%). Heaped less flat moved by at most 0.11 eV (10% of its mean size), but for one case whose new search missed the lowest heap, by 2.0 eV."], "members": [{"member": "3 atoms", "note": "Its own record lists doubts.", "r²SCAN+rVV10": 0.24, "PBEsol": 0.27, "rev-vdW-DF2": 0.17}, {"member": "4 atoms", "note": "Its own record lists doubts.", "r²SCAN+rVV10": -0.83, "PBEsol": -0.68, "rev-vdW-DF2": -0.76}, {"member": "5 atoms", "note": "Its own record lists doubts.", "r²SCAN+rVV10": -1.31, "PBEsol": -1.13, "rev-vdW-DF2": -1.2}, {"member": "6 atoms", "note": "Its own record lists doubts.", "r²SCAN+rVV10": -1.87, "PBEsol": -1.74, "rev-vdW-DF2": -1.82}], "agreement": {"margin": 0.05, "all methods": {"on_each_member's_sign": {"agree": 4, "disagree": 0}, "on_each_pair's_order": {"agree": 6, "disagree": 0}}, "PBEsol against r²SCAN+rVV10": {"on_each_member's_sign": {"agree": 4, "disagree": 0}, "on_each_pair's_order": {"agree": 6, "disagree": 0}, "mean_difference": 0.123, "mean_absolute_difference_as_percent_of_the_mean_size": 11.5, "mean_absolute_difference_in_changes_between_members_as_percent_of_their_mean_size": 6.9}, "rev-vdW-DF2 against r²SCAN+rVV10": {"on_each_member's_sign": {"agree": 4, "disagree": 0}, "on_each_pair's_order": {"agree": 6, "disagree": 0}, "mean_difference": 0.04, "mean_absolute_difference_as_percent_of_the_mean_size": 7.1, "mean_absolute_difference_in_changes_between_members_as_percent_of_their_mean_size": 8.2}}}]}